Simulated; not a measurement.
{"property": "how strain changes a point defect's energies", "host": "4H-SiC", "formula": "SiC", "defect": "Ta on a site of Si", "symbol": "Ta_Si", "method": "Plane-wave PAW DFT, in a supercell of 400 sites with one k-point at Γ, Gaussian smearing of 0.01 eV and no symmetry, at 0 K and without vibrations, dispersion or spin–orbit coupling. Each charge starts from its own lowest site, structure and spin, which a search of many sites, rebonded shapes and random moves had found in r²SCAN and HSE06, without strain. HSE06 relaxed the atoms to 0.005 eV/Å without strain, and to 0.01 at each strain of the series. DD-r²SCAN and r²SCAN each moved the atoms again, without strain. Each method has its own lattice and elastic constants, and its cutoff's middle is 390 eV in HSE06, 450 eV in DD-r²SCAN and 450 eV in r²SCAN. DD-r²SCAN is a dielectric-dependent global hybrid on r²SCAN, whose 15.1% of exact exchange is the inverse of r²SCAN's optical permittivity. G₀W₀ gives only the slope of the host's gap, on r²SCAN's orbitals and lattice and among 6×6×2 k-points. Each relaxed cell was searched for lower electronic states, with an open shell's net spin held. A strained one starts from the unstrained structure and magnetic order, so another form may come lower under strain. Dipoles come from the stress less the perfect supercell's, averaged over the defect's own symmetry. Charged formation energies have Kumagai and Oba's correction, with r²SCAN's static permittivity and its slope in the strain. Their dipoles take the band edge's own slope, in place of the program's estimated offset.", "known_error": "Against measurements, and as a share of their mean size, HSE06 missed the volumes of 12 dopants in Si, Ge, GaAs and diamond by 20% on average, the pressure shifts of 16 levels in Si, Ge, GaAs and InP by 19%, and the traceless dipoles of 6 defects in Si and diamond by 26%, with every clear sign right. Most of those levels' shifts are largely the band's own. No other host was checked, and so no oxide or nitride.", "definitions": "Strain and stress are positive in tension. The conventional cell's a lies along x and its b in the plane of x and y, and tensors are listed as xx, yy, zz, yz, xz and xy. The elastic dipole is minus the formation energy's slope in the strain, with the atoms' chemical potentials fixed. The relaxation volume is that energy's slope in the pressure, where 1 Å³ is 6.24 meV/GPa. It's the crystal's change of volume at a fixed number of sites. An atom's listed neighbours are only its nearest, and may leave out bonds that are over about a tenth longer. A charged defect's values depend on where its electrons go, and have the Fermi level tied to the valence band's top unless they name the conduction band. Where a strain splits either edge, dipoles and slopes take its mean, while the series takes the highest valence state and the lowest conduction one. Under biaxial strain the crystal is a film on the named plane with a free face, and under uniaxial stress a bar along the named direction with free sides, both by linear elasticity. Planes or directions that are alike in HSE06 are listed apart where another method tells them apart. They may be alike only by chance. Otherwise that method's state has less symmetry, or a slight distortion was averaged away in HSE06, and then which of them is singled out is arbitrary. Slopes are for the printed orientation under each equivalent plane or direction. The series takes at each sign the one that lowers the energy most, as if the defect could turn. Each charge is oriented and turned by itself, so the difference of two charges' printed slopes needn't be a level's. The values hold only for the printed form and its copies under the host's symmetry. Any form on an unlike site or along an unlike bond (basal instead of along c, or the reverse) wasn't strained, though it can lie close in energy and have slopes of the other sign.", "notes": [], "host_crystal": {"space_group": "P6_3mc", "a_b_c_Å": {"HSE06": [3.073, 3.073, 10.056], "DD-r²SCAN": [3.069, 3.069, 10.048], "r²SCAN": [3.078, 3.078, 10.077]}, "volume_per_atom_Å3": {"HSE06": 10.28, "DD-r²SCAN": 10.25, "r²SCAN": 10.33}, "bulk_modulus_GPa": {"HSE06": 233, "DD-r²SCAN": 235, "r²SCAN": 227}, "elastic_constants_in_HSE06_GPa": {"C11": 528, "C12": 115, "C13": 58, "C33": 577, "C44": 171, "C66": 207}, "band_gap_eV": {"HSE06": 3.15, "DD-r²SCAN": 3.51, "r²SCAN": 2.61}, "gap_under_pressure_meV_per_GPa": {"HSE06": 2.4, "DD-r²SCAN": 3.0, "r²SCAN": 2.2, "G₀W₀": 4.4}, "dipole_to_add_per_unit_charge_for_the_conduction_band_in_HSE06_eV": [-2.6, -2.6, 6.7, 0.0, 0.0, 0.0]}, "states": [{"charge": 1, "net_spin_μB": 0, "structure_in_HSE06": {"point_group_within_0.1_Å": "3m", "in_words": "One Ta has 4 C at 2.01 to 2.03 Å, and lies on a site of Si, which in the perfect crystal has 4 neighbours at a mean 1.88 Å.", "nearest_atoms_Å": ["Ta 0.00 0.00 0.00", "C 0.00 -1.92 -0.60", "C -1.67 0.96 -0.60", "C 1.67 0.96 -0.60", "C 0.00 0.00 2.03"]}, "Bader_charges_and_volumes_in_HSE06": "Ta +2.21 e and 11.4 Å³; the perfect host's C -2.87 e and 16.3 Å³; the perfect host's Si +2.87 e and 4.3 Å³", "elastic_dipole_eV": {"HSE06": [13.7, 13.7, 4.0, 0.0, 0.0, 0.0], "DD-r²SCAN": [13.9, 13.9, 4.0, 0.0, 0.0, 0.0], "r²SCAN": [13.6, 13.6, 4.0, 0.0, 0.0, 0.0]}, "relaxation_volume_Å3": {"HSE06": 7.2, "DD-r²SCAN": 7.2, "r²SCAN": 7.3}, "relaxation_volume_with_the_Fermi_level_at_the_conduction_band_Å3": {"HSE06": 7.6, "DD-r²SCAN": 7.7, "r²SCAN": 7.7}, "slopes_of_the_formation_energy": {"meV_per_%_of_biaxial_strain": {"(0 0 1)": {"HSE06": -267, "DD-r²SCAN": -271, "r²SCAN": -265}}, "meV_per_%_of_strain_under_uniaxial_stress": {"[1 0 0], [1 1 0], [0 1 0]": {"HSE06": -106, "DD-r²SCAN": -108, "r²SCAN": -106}}}}, {"charge": 0, "net_spin_μB": 1, "structure_in_HSE06": {"point_group_within_0.04_Å": "m", "in_words": "One Ta has 4 C at 2.02 to 2.11 Å, and lies 0.17 Å from a site of Si, which in the perfect crystal has 4 neighbours at a mean 1.88 Å. The largest moments, in μB, are 0.58 on Ta.", "nearest_atoms_Å": ["Ta 0.00 0.00 0.00", "C 0.00 1.95 -0.50", "C 1.69 -1.05 -0.52", "C -1.69 -1.05 -0.52", "C 0.00 -0.03 2.11"]}, "Bader_charges_and_volumes_in_HSE06": "Ta +1.98 e and 12.2 Å³", "elastic_dipole_eV": {"HSE06": [12.9, 16.9, 6.8, 1.6, 0.0, 0.0], "DD-r²SCAN": [14.1, 16.2, 7.2, 0.9, 1.5, -1.8], "r²SCAN": [13.5, 15.6, 6.8, 0.9, 1.5, -1.8]}, "relaxation_volume_Å3": {"HSE06": 8.4, "DD-r²SCAN": 8.5, "r²SCAN": 8.4}, "slopes_of_the_formation_energy": {"meV_per_%_of_biaxial_strain": {"(0 0 1)": {"HSE06": -284, "DD-r²SCAN": -290, "r²SCAN": -279}}, "meV_per_%_of_strain_under_uniaxial_stress": {"[1 0 0]": {"HSE06": -88, "DD-r²SCAN": -103, "r²SCAN": -99}, "[1 1 0]": {"HSE06": -125, "DD-r²SCAN": -103, "r²SCAN": -99}, "[0 1 0]": {"HSE06": -125, "DD-r²SCAN": -140, "r²SCAN": -137}}}}, {"charge": -1, "net_spin_μB": 2, "structure_in_HSE06": {"point_group_within_0.04_Å": "3m", "in_words": "One Ta has 4 C at 2.07 to 2.21 Å and 3 Si at 2.87 Å, and lies 0.31 Å from a site of Si, which in the perfect crystal has 4 neighbours at a mean 1.88 Å. The largest moments, in μB, are 1.00 on Ta.", "nearest_atoms_Å": ["Ta 0.00 0.00 0.00", "C 1.76 -1.02 -0.38", "C -1.76 -1.02 -0.38", "C 0.00 2.04 -0.38", "C 0.00 0.00 2.21", "Si 1.59 -0.92 -2.21", "Si -1.59 -0.92 -2.21", "Si 0.00 1.84 -2.21"]}, "Bader_charges_and_volumes_in_HSE06": "Ta +1.78 e and 12.9 Å³", "elastic_dipole_eV": {"HSE06": [15.9, 15.9, 8.2, 0.0, 0.0, 0.0], "DD-r²SCAN": [16.6, 16.6, 8.6, 0.0, 0.0, 0.0], "r²SCAN": [15.7, 15.7, 8.0, 0.0, 0.0, 0.0]}, "relaxation_volume_Å3": {"HSE06": 9.2, "DD-r²SCAN": 9.5, "r²SCAN": 9.2}, "relaxation_volume_with_the_Fermi_level_at_the_conduction_band_Å3": {"HSE06": 8.8, "DD-r²SCAN": 9.0, "r²SCAN": 8.9}, "slopes_of_the_formation_energy": {"meV_per_%_of_biaxial_strain": {"(0 0 1)": {"HSE06": -301, "DD-r²SCAN": -316, "r²SCAN": -299}}, "meV_per_%_of_strain_under_uniaxial_stress": {"[1 0 0], [1 1 0], [0 1 0]": {"HSE06": -119, "DD-r²SCAN": -126, "r²SCAN": -120}}}}], "levels": [{"transition": "(+1/0)", "above_the_valence_band_eV": {"HSE06": 2.5, "DD-r²SCAN": 2.65, "r²SCAN": 2.15}, "growth_of_its_distance_from_the_valence_band_meV_per_GPa": {"HSE06": 7, "DD-r²SCAN": 8, "r²SCAN": 7}, "growth_of_its_distance_from_the_conduction_band_meV_per_GPa": {"HSE06": -5, "DD-r²SCAN": -5, "r²SCAN": -5}}, {"transition": "(0/-1)", "notes": ["In r²SCAN it lies outside the gap."], "above_the_valence_band_eV": {"HSE06": 3.1, "DD-r²SCAN": 3.26, "r²SCAN": 2.67}, "growth_of_its_distance_from_the_valence_band_meV_per_GPa": {"HSE06": 5, "DD-r²SCAN": 6, "r²SCAN": 5}, "growth_of_its_distance_from_the_conduction_band_meV_per_GPa": {"HSE06": -3, "DD-r²SCAN": -3, "r²SCAN": -3}}], "agreement_of_the_methods": "Each of the defect's volumes and slopes has 3 methods. Of the 16 that aren't close to zero, they agree on every sign, and their range is a median 5% of the largest size. They agree on the order of the charges' volumes.", "series_in_HSE06": {"hydrostatic_pressure": {"volume_change_%": [-1.5, 0.0, 1.5], "pressure_GPa": [3.6, 0.0, -3.38], "band_gap_eV": [3.154, 3.146, 3.137], "charge_+1": {"change_in_formation_energy_meV": [160, 0, -154], "the_same_at_the_conduction_band_meV": [168, 0, -163], "mean_distance_from_Ta_to_its_4_nearest_C_Å": [2.01, 2.017, 2.024]}, "charge_0": {"change_in_formation_energy_meV": [185, 0, -180], "mean_distance_from_Ta_to_its_4_nearest_C_Å": [2.054, 2.061, 2.069]}, "charge_-1": {"change_in_formation_energy_meV": [202, 0, -197], "mean_distance_from_Ta_to_its_4_nearest_C_Å": [2.097, 2.105, 2.113]}, "(+1/0)_above_the_valence_band_eV": [2.526, 2.501, 2.475], "(0/-1)_above_the_valence_band_eV": [3.112, 3.095, 3.078]}, "biaxial_strain_on_(0 0 1)": {"strain_%": [-2.0, -1.0, 0.0, 1.0, 2.0], "stress_GPa": [-13.71, -6.58, 0.0, 6.06, 11.62], "volume_change_per_unit_strain": 1.8, "band_gap_eV": [2.986, 3.073, 3.146, 3.145, 3.042], "rise_of_the_valence_top_beyond_its_mean_slope_meV": [14, 3, 0, 62, 158], "charge_+1": {"change_in_formation_energy_meV": [539, 269, 0, -206, -380], "the_same_at_the_conduction_band_meV": [379, 196, 0, -207, -484], "mean_distance_from_Ta_to_its_4_nearest_C_Å": [1.999, 2.008, 2.017, 2.027, 2.037]}, "charge_0": {"change_in_formation_energy_meV": [561, 283, 0, -285, -568], "mean_distance_from_Ta_to_its_4_nearest_C_Å": [2.038, 2.05, 2.061, 2.072, 2.084]}, "charge_-1": {"change_in_formation_energy_meV": [577, 295, 0, -364, -762], "mean_distance_from_Ta_to_its_4_nearest_C_Å": [2.078, 2.092, 2.105, 2.117, 2.127]}, "(+1/0)_above_the_valence_band_eV": [2.523, 2.515, 2.501, 2.423, 2.313], "(0/-1)_above_the_valence_band_eV": [3.111, 3.107, 3.095, 3.016, 2.901], "notes": ["At -2% and -1%, (0/-1) lies in the conduction band, so the charge -1 isn't stable in the gap there, though the supercell holds it."]}, "uniaxial_stress_along_[1 0 0]_unless_another_is_named": {"strain_%": [-1.0, 0.0, 1.0], "stress_GPa": [-5.12, 0.0, 4.87], "volume_change_per_unit_strain": 0.71, "band_gap_eV": [3.04, 3.146, 3.068], "rise_of_the_valence_top_beyond_its_mean_slope_meV": [55, 0, 50], "charge_+1": {"change_in_formation_energy_meV": [157, 0, -60], "the_same_at_the_conduction_band_meV": [51, 0, -138], "mean_distance_from_Ta_to_its_4_nearest_C_Å": [2.014, 2.017, 2.021]}, "charge_0": {"direction": ["[1 0 0]", null, "[1 1 0]"], "change_in_formation_energy_meV": [84, 0, -139], "mean_distance_from_Ta_to_its_4_nearest_C_Å": [2.056, 2.061, 2.065]}, "charge_-1": {"change_in_formation_energy_meV": [60, 0, -173], "mean_distance_from_Ta_to_its_4_nearest_C_Å": [2.1, 2.105, 2.11]}, "(+1/0)_above_the_valence_band_eV": [2.428, 2.501, 2.422], "(0/-1)_above_the_valence_band_eV": [3.071, 3.095, 3.061], "notes": ["At -1%, (0/-1) lies in the conduction band, so the charge -1 isn't stable in the gap there, though the supercell holds it."]}}, "run_times": ["HSE06 relaxation and search for lower states of the perfect supercell, in the DFT code (400 atoms): 36 s on one H200.", "HSE06 relaxation and search for lower states, in the DFT code, 3 runs (400 atoms): 39 to 127 s each on one H200.", "HSE06 relaxations and searches for lower states under strain of the perfect supercell, in the DFT code, 3 runs (400 atoms): 63 to 113 s each on one H200.", "HSE06 relaxations and searches for lower states under strain, in the DFT code, 3 runs (400 atoms): 208 to 483 s each on one H200.", "HSE06 relaxations and searches for lower states under strain of the perfect supercell, in the DFT code (400 atoms): 61 s on one H100.", "DD-r²SCAN relaxation and search for lower states of the perfect supercell, in the DFT code (400 atoms): 45 s on one H100.", "DD-r²SCAN relaxation and search for lower states, in the DFT code, 3 runs (400 atoms): 46 to 160 s each on one H200.", "r²SCAN relaxation and search for lower states of the perfect supercell, in the DFT code (400 atoms): 122 s on 16 vCPUs (AMD EPYC).", "r²SCAN relaxation and search for lower states, in the DFT code, 3 runs (400 atoms): 223 to 919 s each on 16 vCPUs (Intel Xeon)."]}